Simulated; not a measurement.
{"property": "local vibrational modes of a defect", "host": "Hf₀.₅Zr₀.₅O₂ in hafnia's polar orthorhombic form, with Hf and Zr in alternate (001) planes", "formula": "HfZrO4", "defect": "C on a site of O paired with La on a site of Hf", "symbol": "C_O–La_Hf", "charge": "+1", "space_group_of_the_host": "Pc", "series": ["Local modes of C on a site of O paired with another defect, in Hf₀.₅Zr₀.₅O₂ in hafnia's polar orthorhombic form, with Hf and Zr in alternate (001) planes", "Local modes of C_O–La_Hf in Hf₀.₅Zr₀.₅O₂ in hafnia's polar orthorhombic form, with Hf and Zr in alternate (001) planes, by charge", "Local modes of C_O–La_Hf(+1) across hosts"], "method": "Every value is calculated by DFT, and not measured, in the plane-wave PAW program VASP 6.6.1, and is in the meta-GGA r²SCAN unless it's under another method's name. The cell has 96 sites, on the lattice of r²SCAN in our DFT code, with one mean-value k-point, a cutoff of 500 eV and the PAW files C_GW_new, Hf_sv_GW, La_GW, O_GW_new and Zr_sv_GW. Its charge has a uniform background, and its forces no correction for that. Each run began with a rough one in PBEsol, from neutral atoms, whose mismatch in charge can set off a BRMIX warning there. The form and spin that it starts from were the lowest at this charge in HSE06, in a search of many sites, shapes and spins in our DFT code, on an earlier build, in which this charge is stable for some Fermi levels. That leaves out states whose carrier spreads into the host's bands. Such a search misses a lower form in about 4% of cases. r²SCAN relaxed that start, and moved the light atom (C#1) by ±0.02 Å along three axes. The other force constants began as the perfect supercell's in r²SCAN, with guessed springs for new bonds. Those that a local mode needs were then calculated, by further moves along it, until at least 95% of it lay along calculated moves. That analysis is by our own code. To compare methods, the screened hybrid HSE06 and the GGAs PBEsol and RPBE were each set to relax the defect in that cell, and to move it there along the highest of those modes, up to three (only the highest of a degenerate set), allowing for a small change in their shape. All keep that one lattice. Each method's own would change its values. There is no dispersion term, spin–orbit coupling, temperature or zero-point expansion of the lattice.", "lab_check": "For modes of heavier atoms, r²SCAN passed a check against 45 measured lines in semiconductors, with none in an oxide. It found no mode for one. Its harmonic values of the rest were 2.0% off on average and 9% at worst, and its changes between defects in one host were 8% off, with the right sign in 269 of the 270 that were over 3%. HSE06 was about 2% off, and PBEsol and RPBE 3 to 4% too low. Over both H and heavier atoms, 45 isotope shifts were 4.6% off. Most of the measured lines were read in abstracts, reviews and tables, and no mode in a gap of the host's bands was among them.", "known_error": "In 95 defects in oxides, nitrides and other crystals with wide gaps, a cell of about twice this size changed local modes by 0.5% on average and 2.6% at most, but for one that relaxed otherwise. A 2×2×2 k-mesh changed those of about 120 defects by 0.2% on average and 3% at most. Harder PAW files at 950 eV changed 115 defects' modes by 0.5% on average and 7% at most. Moving every atom changed three defects' by at most 0.2%. A mode near a band's edge can count as local in one cell and not in another, and one can be missed if it's weakly localised, above all in a gap, or if it lies mostly on a displaced neighbour. Under 1,000 cm⁻¹ HSE06's values, which come from its forces, are now and then rough. ", "definitions": "A local mode here lies outside the perfect crystal's phonon bands (over 1% above their top, or in a gap and 2.5% clear of them), and has at least 30% of its kinetic energy on the light atoms and their neighbours. The defect's other atoms may have modes of their own, which are given apart, and only where they were calculated and lie over 2% above the bands. The point group is that of the atoms within about 3 Å of the defect, to 0.05 Å. Modes that it makes degenerate are given as one, at their mean, since the cell's shape and its k-points can split them, and can lower the point group too. Wavenumbers are harmonic unless they're called anharmonic, and are for each element's commonest isotope. Whether a mode shows in infrared absorption or Raman scattering isn't calculated. A light atom's force constants and own wavenumbers are with every other atom held, along its three principal axes, and aren't lines of a spectrum. Its quartiles are those of the wavenumbers among which its kinetic energy along that axis is shared once all atoms move. Inside the host's bands these are rough, since they rest mostly on the perfect crystal's force constants, and are no sharp lines. A small v is a vacancy.", "structure_in_r²SCAN": {"shape": "One C lies 0.99 Å from a 4-fold site of O, with 2 O at 1.49 to 1.50 Å, 2 Zr at 2.15 to 2.35 Å, 1 Hf at 2.48 Å and 1 La at 2.77 Å. One La lies on a 7-fold site of Hf, with 7 O at 2.28 to 2.81 Å and 1 C at 2.77 Å. Those two atoms are 2.77 Å apart. Of the host's other atoms, these have drawn together: Zr–O from 3.23 to 2.45 Å.", "point_group": "C1", "atoms_Å": {"C#1": "0.000 0.000 0.000", "O#2": "-0.497 -1.401 -0.018", "O#3": "0.000 0.454 1.428", "Zr#4": "1.718 -0.981 0.845", "Zr#5": "-1.560 1.682 0.519", "Hf#6": "-1.191 -0.779 -2.032", "La#7": "1.442 1.598 -1.748"}, "largest_force_left_eV/Å": 0.009}, "electrons_in_r²SCAN": {"net_spin_μB": 0, "least_gap_within_one_spin_at_the_k_point_eV": 2.92, "energies_of_other_net_spins_above_it_unrelaxed_eV": {"2 μB": 2.91}}, "top_of_the_host's_phonon_bands_in_r²SCAN": "784 cm⁻¹, from the force constants of a perfect cell of 144 sites. Those lack the long-range field of the longest longitudinal optical waves, which may lie higher, or in a gap. Without that field a gap among the optical bands can also close, and a mode in it then isn't listed.", "local_modes": [{"r²SCAN_wavenumber_cm⁻¹": 882, "degeneracy": 1, "lies": "12% above the host's phonon bands", "shares_of_its_kinetic_energy": {"C#1": 0.66, "O#3": 0.17, "O#2": 0.14}, "moves_for_a_longest_of_1": {"C#1": "-0.07 0.57 -0.82", "O#2": "-0.15 -0.34 0.15", "O#3": "-0.07 -0.05 0.43"}, "changes_of_bonds_with_those_moves": {"C#1–O#2": 0.86, "C#1–O#3": 1.0, "C#1–Zr#4": 0.67, "C#1–Zr#5": -0.28, "C#1–Hf#6": -0.53, "C#1–La#7": -0.81}, "isotopes_in_r²SCAN": [{"change": "¹³C in place of ¹²C at C#1", "wavenumber_cm⁻¹": 859, "shift_cm⁻¹": -22.2}], "by_method_cm⁻¹": {"r²SCAN": 882, "HSE06": 922, "PBEsol": 881, "RPBE": 860}, "methods'_range_as_%_of_their_mean": 7.0}], "light_atoms_in_r²SCAN": [{"atom": "C#1", "neighbours_Å": {"O#2": 1.486, "O#3": 1.498, "Zr#4": 2.151, "Zr#5": 2.352, "Hf#6": 2.481, "La#7": 2.773}, "principal_axes": [{"axis": "-0.46 0.51 -0.73", "force_constant_eV/Å²": 26.9, "own_wavenumber_cm⁻¹": 780, "quartiles_cm⁻¹": [750, 880, 880]}, {"axis": "0.89 0.25 -0.39", "force_constant_eV/Å²": 19.1, "own_wavenumber_cm⁻¹": 657, "quartiles_cm⁻¹": [430, 750, 760]}, {"axis": "0.02 0.82 0.57", "force_constant_eV/Å²": 13.3, "own_wavenumber_cm⁻¹": 549, "quartiles_cm⁻¹": [240, 640, 700]}]}], "bonds_by_method_Å": {"mean from C#1 to O#2 and O#3": {"r²SCAN": 1.492, "HSE06": 1.474, "PBEsol": 1.48, "RPBE": 1.5}}, "host_crystal": {"primitive_cell_Å": ["0.0000 5.0511 0.0000", "-0.0077 0.0000 5.0781", "5.2654 0.0000 -0.0080"], "supercell_matrices": {"96 sites": [[0, 0, 2], [1, 2, 0], [-2, 0, 1]]}}, "run_times": ["r²SCAN relaxation, force constants and local modes, in VASP, in the small cell (96 atoms): 8,657 s on 16 vCPUs (AMD EPYC).", "HSE06 relaxation and displacements, in VASP, in the small cell (96 atoms): 12,132 s on 32 vCPUs (Intel Xeon).", "PBEsol relaxation and displacements, in VASP, in the small cell (96 atoms): 1,212 s on 16 vCPUs (AMD EPYC).", "RPBE relaxation and displacements, in VASP, in the small cell (96 atoms): 1,322 s on 16 vCPUs (Intel Xeon).", "r²SCAN single point at another spin, in VASP, in the small cell (96 atoms): 487 s on 16 vCPUs (AMD EPYC)."]}